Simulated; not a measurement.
{"formula": "Ba5Au4", "space_group": "P2_1/c", "property": "plasma frequency and Fermi velocity", "method": {"name": "r²SCAN", "program": "The DFT code and BoltzTraP2 26.3.1", "known_error": "In our tests on 28 metals, its plasma frequencies missed the measured ones by 13% in the median and were mostly too high, most of all in the magnets Fe and FeSn, at 1.7 and 2.6 times the measured."}, "notes": ["BoltzTraP2 interpolated the bands from 730 irreducible k-points. The sums over the Fermi surface are at 300 K, without spin–orbit coupling. The plasma frequency is Drude's, unscreened. All electrons are taken to have one mean free path λ, which isn't calculated. Correlations that make electrons heavier are left out."], "values": {"plasma_frequency_eV": 1.82, "rms_fermi_velocity_1e5_m_per_s": 2.62, "resistivity_times_mean_free_path_1e-16_ohm_m2": 41.2, "lowest_plasma_frequency_eV": 1.74, "highest_plasma_frequency_eV": 1.97, "resistivity_times_mean_free_path_along_best_axis_1e-16_ohm_m2": 36.3, "resistivity_times_mean_free_path_along_worst_axis_1e-16_ohm_m2": 44.4}, "structure": {"cell": {"a": 8.757, "b": 8.708, "c": 8.895, "beta": 106.68}, "sites": [["Ba", "2a", 0, 0, 0], ["Ba", "4e", 0.2628, 0.1697, 0.7452], ["Ba", "4e", 0.2948, 0.6806, 0.9026], ["Au", "4e", 0.0033, 0.6202, 0.1187], ["Au", "4e", 0.4052, 0.0228, 0.1134]], "relaxed_in": "r²SCAN", "starting_structure": "a guess, made by putting other elements into another crystal's structure, and relaxing or resizing it with learned potentials"}, "ground_state": {"method": "r²SCAN", "program": "dft", "energy_above_hull_meV_per_atom": 2, "magnetic_order": "none"}, "notes_on_the_results": {"notes": ["The plasma frequency is 1.97 eV at 9° from the normal to the bc plane, 1.76 along b and 1.74 at 9° from c, with a root mean square of 1.82. On their own k-mesh, these sums have 0.67 states per eV and atom at the Fermi level.", "The resistivity times λ is 36.3 × 10⁻¹⁶ Ω m² at 5° from the normal to the bc plane, 44.0 along b and 44.4 at 5° from c, with a harmonic mean of 41.2."]}, "run_times": {"this_property": ["r²SCAN single point with band energies, 7 runs (18 atoms, 72 k-points): from 25 s (bands at 44 k-points) to 4.4 min (bands at 730 k-points) on 16 vCPUs, summing to 11 min.", "BoltzTraP2, band interpolation and Boltzmann transport, 4 runs (18 atoms, 10 bands): from 3 s (44 irreducible k-points) to 4 s (730 irreducible k-points) on 4 vCPUs (Intel Xeon), summing to 13 s.", "Together these used 3.0 vCPU-hours."]}}